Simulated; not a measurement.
{"formula": "Ag9GaS6", "space_group": "P1", "property": "surface energy and band edges", "of": {"face": "(1 0 0)", "terminations": ["half a plane of S, with half a plane of Ag at 0.08 Å and Ag at 0.30 Å beneath it as cut", "half a plane of Ag, with half a plane of S at 0.08 Å and Ag at 0.82 Å beneath it as cut"]}, "method": {"name": "r²SCAN on a slab", "program": "dft"}, "notes": ["The cut isn't flat, but goes round some atoms.", "The cut breaks 15.5 Ag–S (2.51 to 2.75 Å) bonds per nm², besides 10.3 Ag–Ag (2.87 to 3.13 Å) contacts, for the two new faces together.", "The slab's two sides differ, so its energy and stress are their means, and any pair of numbers is in the order of the terminations.", "The slab is bare and stoichiometric. A learned potential (PET-OMat) chose its cut.", "The remaining notes are on the crystal's structure and ground state.", "r²SCAN puts Cu's and Ag's filled d levels too high, so such a compound's gap is typically 0.6 to 1.1 eV too narrow, and can close."], "caution": "Some of these results are doubtful; see the notes after them.", "values": {"mean_surface_energy_J_per_m2": null, "ionisation_energy_eV": null, "electron_affinity_eV": null}, "structure": {"cell": {"a": 7.569, "b": 7.614, "c": 7.651, "alpha": 89.96, "beta": 60.43, "gamma": 60.32}, "sites": [["Ag", "1a", 0, 0, 0], ["Ag", "1a", 0.0283, 0.1967, 0.6112], ["Ag", "1a", 0.2842, 0.7417, 0.5503], ["Ag", "1a", 0.3285, 0.9634, 0.1316], ["Ag", "1a", 0.4809, 0.5061, 0.0033], ["Ag", "1a", 0.5205, 0.9855, 0.5415], ["Ag", "1a", 0.6091, 0.344, 0.5738], ["Ag", "1a", 0.6783, 0.0521, 0.8531], ["Ag", "1a", 0.9305, 0.6208, 0.5372], ["Ga", "1a", 0.9487, 0.5071, 0.0472], ["S", "1a", 0.1801, 0.3894, 0.6857], ["S", "1a", 0.2066, 0.3651, 0.154], ["S", "1a", 0.4657, 0.7339, 0.7658], ["S", "1a", 0.6931, 0.3978, 0.1918], ["S", "1a", 0.7125, 0.8688, 0.1458], ["S", "1a", 0.9751, 0.9537, 0.4579]], "relaxed_in": "r²SCAN", "starting_structure": "a guess, made by putting other elements into another crystal's structure, and relaxing or resizing it with learned potentials", "slab": {"atoms": 96, "thickness_A": 16.2, "surface_cell": {"a": 7.61, "b": 15.3, "gamma": 90.0}}}, "ground_state": {"method": "r²SCAN", "program": "dft", "energy_above_hull_meV_per_atom": 0, "magnetic_order": "none"}, "notes_on_the_results": {"notes": ["As cut, the slab has an electric field inside, from a polar cut or from charge that passes between its sides, and it wasn't relaxed. Another termination of this face needn't have one. Such a field tilts a slab's levels, and makes its energy depend on its thickness. So its figures are unreliable, and none is given as a value."], "on_the_method": {"known_error": "None applies, since it gives no value."}}, "run_times": {"this_property": ["The learned potential PET-OMat, first guess at the structure, which DFT may not use (16 atoms): 9 s on 4 vCPUs (AMD EPYC).", "The learned potential PET-OMat, screening and relaxations of candidate slabs, 6 runs (at most 128 atoms): from 2.2 min (1 face) to 7.0 min (12 faces) on 16 vCPUs, summing to 23 min.", "r²SCAN single point, 39 runs: from 10 s (16 atoms, 96 k-points) to 11 min (96 atoms, 40 k-points, cell with vacuum) on 16 vCPUs, summing to 1.8 h.", "r²SCAN relaxation in a fixed cell (64 atoms, 6 k-points, cell with vacuum, 7 steps): 75 s on 16 vCPUs (AMD EPYC).", "r²SCAN single point with band energies, 2 runs (16 atoms, bands at 1 k-point): 8 s (60 k-points) and 21 s (4×4×4 k-mesh) on 16 vCPUs.", "HSE06 single point with band energies (16 atoms, 60 k-points, bands at 1 k-point): 43 s on 32 vCPUs (Intel Xeon).", "HSE06 single point (16 atoms, 60 k-points): 2.8 min on 32 vCPUs (AMD EPYC).", "Together these used 38 vCPU-hours.", "These runs were for 10 cuts of its faces together."]}}